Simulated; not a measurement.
{"film": "amorphous Ga–Zn oxide (Ga:Zn = 2:1)", "defect": "an oxygen vacancy", "series": "Oxygen vacancies in amorphous Ga–Zn oxide (Ga:Zn = 2:1), from site to site", "method": "Plane-wave PAW DFT in our DFT code, at the one k-point (¼, ¼, ¼) and at the film's own fixed lattice. r²SCAN found the structures, with the middle of a smooth cutoff at 330 eV in the searches and then at 540 eV. HSE06, DD-PBE0 and HISS are single points at those structures, at 510 eV. DD-PBE0 has 1/ε∞ = 0.313 of exact exchange, by the film's calculated ε∞, and HISS is a double range-separated hybrid. An even number of electrons was relaxed without spin, and then tested for a lower magnetic state in r²SCAN, but in the hybrids only at saddles with a narrow gap. \"HSE06, relaxed\" is no single point, but has each structure converged again in HSE06. At each charge DFT relaxed starting structures about the site, and for a full shell that stayed there a learned potential proposed more. The lowest form at the site was taken, which needn't be the lowest in the cell. Where hops were searched, it then settled, step by step, into any lower minimum that it reaches with its electrons kept, either over less than 0.2 eV or, if that minimum is no hop away, by a way no higher than its lowest hop. Values are for the settled form unless they say otherwise. A vacancy lies at that O site of the perfect film which is left over when all O are matched to those by the least movement, so it can move while trapped electrons stay on some of the same metals. An ionised one often settles at another site, and its main level then includes that move. Annealing, which wasn't done, would let an ionised one find lower sites and the glass close up further about it, and so raise its levels. A hop moves an O or H by over 1.5 Å to another site, or changes what an H is bonded to. It keeps any trapped electrons at every minimum and saddle on its way, and in r²SCAN has a barrier back of at least 0.15 eV. Its barrier is r²SCAN's highest saddle over the start, with no zero-point energy or correction for images. Where it has several, those within 0.1 eV of that one were tested too, and some lower ones, as where its prefactor is large. Its rate adds the waiting time over any of them that lengthens the wait by a quarter or more in some method. An untested one may still be the slowest. A rate is along that one way, and counts no time in any minimum but the start. A hop's end may fall further. A single hop may be undone, so these aren't the activation energies of diffusion. Climbing-image nudged elastic bands (NEBs) ran towards the likeliest neighbouring minima. A saddle was sought at each hump, and any that converged was relaxed down both sides, until saddles, or NEBs with no hump, joined the two ends, or a few rounds had run. The lowest hops found are given, with each sort of end in turn. Rates are from harmonic transition-state theory with quantum modes and no thermal expansion, times Skodje and Truhlar's tunnelling factor for a parabolic barrier. A prefactor is one saddle's rate divided by exp(−barrier/kT), so it includes the zero-point energy, which the barrier leaves out. Every method's rate has r²SCAN's prefactor, in which any other mode within 15 cm⁻¹ of zero counts as 15. The modes are the whole cell's, at the lower cutoff. Structures and charges are r²SCAN's. In, Ga and Zn count as bonded to O within 2.65, 2.35 and 2.5 Å, and to H within 2.45, 2.2 and 2.25. A bond to O is broken or made if it passes that by 0.15 Å on both sides. Coordinates are in Å from the O, the vacant site, the H or the middle of two H.", "film's_making": "The film is modelled by 8 cubic, periodic and stoichiometric cells of 168 atoms, with no surface and no hydrogen of their own. A learned potential cooled each from a melt, at 10 K/ps from 1,900 to 700 K, at no pressure. r²SCAN relaxed the cells to zero pressure, though a cube keeps a shear stress of about 1 GPa, and aged them: it put a vacancy (neutral, and +2) or a proton at each O, or a hydride beside each metal atom, relaxed, undid that and relaxed again, and kept any form that was over 0.04 eV lower with no O–O or metal–metal bond. A wider search can still find lower ones. A sputtered or ALD film isn't made so, and its structure may differ.", "known_errors": "At 34 sites r²SCAN's search was repeated with twice the effort and another seed. Of their 50 lowest barriers, 37 stayed within 0.05 eV. The rest moved by a median of 24%, and three several-fold, mostly as the defect began in another form. At the full cutoff and with opposite finite differences, 12 hops' r²SCAN prefactors moved by 0.08 of a decade (root mean square; 20%), but the harmonic approximation itself wasn't tested. Converged again in cells eight times as large, in r²SCAN at the lower cutoff, 61 barriers moved by 0.10 eV (root mean square; 12% of their mean), and most where the defect rearranges the film widely. Nine more had saddles whose filled level lay over r²SCAN's conduction edge or within 0.3 eV of it, and at least four of those ionised. Even with their electrons kept at the defect, the nine fell by 25% on average (17% in HSE06 at those structures), and two by over 75%. At the same structures, 31 r²SCAN barriers differed in VASP by 0.05 eV (root mean square; 6%). Against the RPA at the same structures, 36 barriers of defects with H were on average 12% lower in r²SCAN, and 7 to 8% in HSE06 and DD-PBE0, while HISS's scattered by 12%. For 24 of bare vacancies, the root mean square difference was 5% in HSE06 and DD-PBE0, 10% in r²SCAN and 14% in HISS. ", "lab_check": "We found no measured barrier or rate that is known to be this defect's, so these values are unchecked. Models of films' anneals and transistors' drift that were built on like calculations have missed their tests against measurements.", "cell": {"atoms": "Ga48 Zn24 O96", "side_Å": 12.69, "film's_density_g/cm³": 5.08}, "site": "cell 3, site 93 (Ga2Zn2), an O that was chosen at random, apart from its cell's others", "charges": [{"charge": "+2", "start": {"vacant_O_site_in_the_perfect_film": {"its_metals_(and_how_many_O_each_has)": "Ga at 1.85 Å (4 O), Ga at 2.03 Å (5 O), Zn at 2.12 Å (5 O), Zn at 2.15 Å (5 O)", "Bader_charge_e": -1.31, "electron's_potential_energy_over_the_mean_at_O_eV": 0.14}}, "search": "14 relaxations at neighbouring places, 17 NEBs and 16 saddles", "hops": [{"hop": "the vacancy moves", "saddles_on_the_way": 1, "film's_change": {"furthest_move": "O by 2.18 Å", "move_over_0.5_Å": "3 O and 1 Zn", "bonds_broken": "2 Ga–O and 2 Zn–O", "bonds_made": "1 Ga–O and 1 Zn–O"}, "saddle": {"its_unstable_mode_moves_most": "O", "moving_O's_metals": "Ga at 1.77 Å (4 O), Zn at 1.87 Å (4 O)", "atoms_within_3.5_Å_of_the_moving_O_xyz": "O 0.00 0.00 0.00; Ga 0.95 -0.40 -1.44; Zn -0.13 -0.52 1.79; O 0.59 1.16 -2.42; Ga -0.03 2.58 -1.10; O -2.76 -0.75 0.11; O 1.47 -1.81 1.98; Zn -1.89 -2.43 0.40; O 2.77 -0.75 -1.25; O 2.39 1.04 1.97; O -1.72 2.26 -1.64; O 0.89 -1.71 -2.78; O -2.30 2.04 1.53; O -0.47 0.58 3.36; Zn -2.91 -0.70 -1.78; O -1.45 -2.07 2.42", "imaginary_wavenumber_cm⁻¹": 110}, "end": {"metals_about_the_emptied_site": "Ga2Zn2"}, "end_over_the_start_eV": {"r²SCAN": 0.16, "HSE06": 0.15, "DD-PBE0": 0.17, "HISS": 0.17, "HSE06, relaxed": 0.15}, "barrier_eV": {"r²SCAN": 0.63, "HSE06": 0.63, "DD-PBE0": 0.63, "HISS": 0.62, "HSE06, relaxed": 0.63}, "barrier's_range_across_methods": {"eV": 0.01, "percent_of_their_mean": 2}, "zero-point_change_eV": -0.01, "rates": {"100 °C": {"prefactor_THz": 4.6, "log10_of_the_rate_per_second": {"r²SCAN": 4.2, "HSE06": 4.2, "DD-PBE0": 4.1, "HISS": 4.2, "HSE06, relaxed": 4.2}, "range_in_decades": 0.1}, "250 °C": {"prefactor_THz": 4.7, "log10_of_the_rate_per_second": {"r²SCAN": 6.6, "HSE06": 6.6, "DD-PBE0": 6.6, "HISS": 6.7, "HSE06, relaxed": 6.6}, "range_in_decades": 0.1}, "400 °C": {"prefactor_THz": 4.8, "log10_of_the_rate_per_second": {"r²SCAN": 8.0, "HSE06": 8.0, "DD-PBE0": 7.9, "HISS": 8.0, "HSE06, relaxed": 8.0}, "range_in_decades": 0.1}}}, {"hop": "the vacancy moves", "saddles_on_the_way": 3, "at_the_highest": "a rearrangement on the way", "film's_change": {"furthest_move": "O by 2.56 Å", "move_over_0.5_Å": "2 O, 1 Ga and 1 Zn", "bonds_broken": "3 Ga–O and 1 Zn–O", "bonds_made": "3 Ga–O and 1 Zn–O"}, "saddle": {"its_unstable_mode_moves_most": "O", "moving_O's_metals": "Ga at 1.85 Å (4 O), Zn at 1.97 Å (4 O), Ga at 2.25 Å (5 O), Zn at 2.29 Å (6 O)", "atoms_within_3.5_Å_of_the_moving_O_xyz": "O 0.00 0.00 0.00; Ga -1.21 0.72 1.20; Zn -0.67 -0.44 -1.80; Ga 1.15 1.92 -0.19; Zn 0.52 -2.23 0.08; O -0.07 2.28 1.32; O 2.36 -1.38 -0.01; Zn 2.14 -0.64 1.89; O 0.11 2.48 -1.57; O 2.30 1.10 -1.73; O -0.37 -2.36 -1.99; O 0.73 -1.98 2.34; O -1.48 -0.12 2.81; O -2.73 1.58 0.43; O -2.42 0.19 -2.33; Ga 3.06 -0.53 -1.48", "imaginary_wavenumber_cm⁻¹": 49}, "end": {"metals_about_the_emptied_site": "Ga2Zn2"}, "end_over_the_start_eV": {"r²SCAN": -0.53, "HSE06": -0.47, "DD-PBE0": -0.44, "HISS": -0.38, "HSE06, relaxed": -0.52}, "barrier_eV": {"r²SCAN": 0.72, "HSE06": 0.78, "DD-PBE0": 0.83, "HISS": 0.86, "HSE06, relaxed": 0.77}, "barrier's_range_across_methods": {"eV": 0.14, "percent_of_their_mean": 18}, "zero-point_change_eV": -0.03, "other_saddles_that_slow_it": [{"over_r²SCAN's_highest_eV": {"r²SCAN": -0.09, "HSE06": -0.12, "DD-PBE0": -0.15, "HISS": -0.21}, "imaginary_wavenumber_cm⁻¹": 41, "zero-point_change_eV": -0.01, "prefactor_THz": {"100 °C": 14.0, "250 °C": 14.0, "400 °C": 15.0}}, {"over_r²SCAN's_highest_eV": {"r²SCAN": -0.14, "HSE06": -0.13, "DD-PBE0": -0.11, "HISS": -0.09}, "imaginary_wavenumber_cm⁻¹": 110, "zero-point_change_eV": -0.04, "prefactor_THz": {"100 °C": 13.0, "250 °C": 11.0, "400 °C": 10.0}}], "rates": {"100 °C": {"prefactor_THz": 47.0, "log10_of_the_rate_per_second": {"r²SCAN": 3.9, "HSE06": 3.1, "DD-PBE0": 2.5, "HISS": 2.0, "HSE06, relaxed": 3.2}, "range_in_decades": 1.9}, "250 °C": {"prefactor_THz": 43.0, "log10_of_the_rate_per_second": {"r²SCAN": 6.5, "HSE06": 6.0, "DD-PBE0": 5.5, "HISS": 5.2, "HSE06, relaxed": 6.1}, "range_in_decades": 1.3}, "400 °C": {"prefactor_THz": 41.0, "log10_of_the_rate_per_second": {"r²SCAN": 7.9, "HSE06": 7.5, "DD-PBE0": 7.2, "HISS": 6.9, "HSE06, relaxed": 7.6}, "range_in_decades": 1.0}}, "notes": ["Its rates count the other saddles given too, while the barrier and the prefactor beside them are those of r²SCAN's highest alone. A height over it is from single points at both saddles, as the search left them, with spin tested only at a narrow gap. Relaxed HSE06 takes HSE06's."]}, {"hop": "the vacancy moves", "saddles_on_the_way": 2, "film's_change": {"furthest_move": "O by 2.89 Å", "move_over_0.5_Å": "3 O, 1 Ga and 1 Zn", "bonds_broken": "4 Ga–O and 3 Zn–O", "bonds_made": "3 Ga–O and 3 Zn–O"}, "saddle": {"its_unstable_mode_moves_most": "O", "moving_O's_metals": "Ga at 1.79 Å (4 O), Zn at 1.89 Å (4 O)", "atoms_within_3.5_Å_of_the_moving_O_xyz": "O 0.00 0.00 0.00; Ga -1.57 -0.67 -0.56; Zn 1.69 -0.28 -0.80; Ga -1.45 -0.09 2.31; O -2.61 -0.11 0.91; O -1.86 0.50 -2.00; Ga -0.99 2.19 -1.51; O 2.57 -0.37 1.16; O -0.09 1.14 2.63; O 1.30 0.32 -2.56; O -0.37 -1.62 2.42; Zn 1.33 -0.42 2.64; Zn 1.22 2.34 1.60; Ga 0.13 -2.96 1.19; O -2.22 -2.32 -0.83", "imaginary_wavenumber_cm⁻¹": 150}, "end": {"metals_about_the_emptied_site": "GaZn2"}, "end_over_the_start_eV": {"r²SCAN": -0.12, "HSE06": -0.07, "DD-PBE0": -0.05, "HISS": -0.04, "HSE06, relaxed": -0.08}, "barrier_eV": {"r²SCAN": 1.38, "HSE06": 1.48, "DD-PBE0": 1.55, "HISS": 1.63, "HSE06, relaxed": 1.47}, "barrier's_range_across_methods": {"eV": 0.25, "percent_of_their_mean": 17}, "zero-point_change_eV": -0.05, "rates": {"100 °C": {"prefactor_THz": 58.0, "log10_of_the_rate_per_second": {"r²SCAN": -4.8, "HSE06": -6.2, "DD-PBE0": -7.2, "HISS": -8.2, "HSE06, relaxed": -6.2}, "range_in_decades": 3.4}, "250 °C": {"prefactor_THz": 49.0, "log10_of_the_rate_per_second": {"r²SCAN": 0.4, "HSE06": -0.6, "DD-PBE0": -1.2, "HISS": -2.0, "HSE06, relaxed": -0.5}, "range_in_decades": 2.4}, "400 °C": {"prefactor_THz": 45.0, "log10_of_the_rate_per_second": {"r²SCAN": 3.4, "HSE06": 2.6, "DD-PBE0": 2.1, "HISS": 1.5, "HSE06, relaxed": 2.6}, "range_in_decades": 1.9}}}]}, {"charge": "0", "start": {"vacant_O_site_in_the_perfect_film": {"its_metals_(and_how_many_O_each_has)": "Ga at 1.85 Å (4 O), Ga at 2.03 Å (5 O), Zn at 2.12 Å (5 O), Zn at 2.15 Å (5 O)", "Bader_charge_e": -1.31, "electron's_potential_energy_over_the_mean_at_O_eV": 0.14}, "trapped_electrons": {"of_the_highest_filled_level": "Ga with 3 O has 26% (and gains 0.77 e), Zn with 3 O has 21% (and gains 0.42 e)", "closest_of_those_metals": "Ga–Zn at 2.41 Å, against 2.90 in the perfect film"}}, "search": "15 relaxations at neighbouring places, 13 NEBs and 16 saddles", "ionising": "It can give electrons to the conduction band. In r²SCAN the lowest such way found has its top 0.92 eV over the start. That is only an upper bound, and has no rate, since the band lies well over its true edge at this k-point.", "hops": "None with a converged saddle and its electrons trapped all the way was found within about 3.5 eV, which doesn't show that there is none."}], "note_on_the_runs": "A run of rough relaxations has up to four, with the time of all and the steps of the longest.", "run_times": ["rough r²SCAN relaxations of a search, in our DFT code, 8 runs (167 atoms): 182 to 1,157 s each on 4 vCPUs (AMD EPYC, Intel Xeon).", "rough r²SCAN bands, with their saddles and descents, in our DFT code, 30 runs (167 atoms): 289 to 4,365 s each on 4 vCPUs (AMD EPYC, Intel Xeon).", "r²SCAN saddle search and single point, in our DFT code, 4 runs (167 atoms): 390 to 749 s each on 8 vCPUs (AMD EPYC, Intel Xeon).", "single points in HSE06, DD-PBE0, HISS, with the search for lower states, in our DFT code, 4 runs (167 atoms): 812 to 1,106 s each on 16 vCPUs (AMD EPYC, Intel Xeon).", "HSE06 saddle search and single point, in our DFT code, 3 runs (167 atoms): 539 to 1,519 s each on 16 vCPUs (AMD EPYC, Intel Xeon).", "r²SCAN relaxation and single point, in our DFT code, 3 runs (167 atoms): 138 to 164 s each on 8 vCPUs (AMD EPYC).", "HSE06 relaxation and single point, in our DFT code, 3 runs (167 atoms): 627 to 904 s each on 16 vCPUs (Intel Xeon).", "the whole cell's rough r²SCAN force constants, by finite differences, in our DFT code, 6 runs (167 atoms): 152 to 189 s each on one H100.", "single points in HSE06, DD-PBE0, HISS, with the search for lower states, in our DFT code, 2 runs (167 atoms): 40 to 65 s each on one H100.", "single points in r²SCAN, HSE06, DD-PBE0, HISS, with the search for lower states, in our DFT code, 3 runs (167 atoms): 38 to 52 s each on one H100."]}